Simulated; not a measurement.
{"formula": "Ca10(AsO4)6Se", "space_group": "P-3", "property": "elastic stiffness", "method": {"name": "r²SCAN, from the stresses under strains of about 1% with the atoms relaxed, at 0 K", "program": "dft", "known_error": "In our tests of r²SCAN on semiconductors and insulators without moments, the bulk modulus was typically 6% from the measured one (167 crystals), and the shear modulus 4%, mostly too high (57)."}, "notes": ["The constants are the independent ones, in Voigt's notation, with x along a and y in the plane of a and b.", "The first three moduli are a polycrystal's, as Hill's means of Reuss's and Voigt's bounds, and they give the sound speeds and the Debye temperature. The hydrostatic bulk modulus is a single crystal's, in the limit of zero pressure. The minimum conductivity is Cahill's estimate of what vibrations alone would carry in the same solid fully disordered, at high temperature, and isn't the crystal's.", "An elastically stable crystal can still have unstable vibrations.", "The remaining notes are on the crystal's structure and ground state.", "The gap in r²SCAN is typically 20 to 30% too narrow, by our tests."], "structure": {"cell": {"a": 9.757, "c": 6.983}, "sites": [["Ca", "2d", "1/3", "2/3", 0.0012], ["Ca", "2d", "1/3", "2/3", 0.4845], ["Ca", "6g", 0.019, 0.2628, 0.2588], ["As", "6g", 0.025, 0.3995, 0.7513], ["O", "6g", 0.0712, 0.2932, 0.5997], ["O", "6g", 0.1005, 0.402, 0.9683], ["O", "6g", 0.1158, 0.5932, 0.6871], ["O", "6g", 0.1742, 0.688, 0.252], ["Se", "1a", 0, 0, 0]], "relaxed_in": "r²SCAN", "starting_structure": "a guess, made by putting other elements into another crystal's structure, and relaxing or resizing it with learned potentials"}, "values": {"bulk_modulus_GPa": 82.6, "shear_modulus_GPa": 39.7, "young_modulus_GPa": 103, "poisson_ratio": 0.29, "elastically_stable": true, "elastic_constants_GPa": {"C11": 128, "C12": 54.0, "C13": 56.4, "C33": 159, "C44": 40.1, "C14": 0.8, "C15": 0.7}, "density_g_per_cm3": 3.79, "hydrostatic_bulk_modulus_GPa": 82.2, "bulk_modulus_bounds_GPa": [82.2, 83.1], "shear_modulus_bounds_GPa": [39.6, 39.9], "universal_anisotropy_index": 0.05, "bulk_over_shear_modulus": 2.08, "young_moduli_along_x_y_z_GPa": [96.9, 96.9, 124], "linear_compressibilities_along_x_y_z_per_TPa": [4.55, 4.55, 3.07], "longitudinal_sound_speed_km_per_s": 5.98, "transverse_sound_speed_km_per_s": 3.24, "mean_sound_speed_km_per_s": 3.61, "debye_temperature_K": 446, "minimum_lattice_thermal_conductivity_W_per_m_K": 1.2}, "ground_state": {"method": "r²SCAN", "program": "dft", "energy_above_hull_meV_per_atom": 0, "magnetic_order": "none"}, "run_times": {"this_property": ["r²SCAN relaxation in a fixed cell for the elastic constants, 5 runs (41 atoms, 36 k-points): from 19 s (3 steps) to 61 s (6 steps) on 16 vCPUs (AMD EPYC), summing to 3.7 min."]}}